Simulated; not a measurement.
{"formula": "La4Zr3O12", "space_group": "P-1", "property": "surface energy and band edges", "of": {"face": "(0 1 -2)", "termination": "2 O, with O at 0.11 Å beneath it as cut"}, "method": {"name": "r²SCAN on a slab", "program": "dft"}, "notes": ["The cut breaks 6.8 La–O (2.38 to 2.44 Å) and 4.5 Zr–O (2.10 to 2.22 Å) bonds per nm², for the two new faces together.", "The slab is bare and stoichiometric. A learned potential (PET-OMat) chose its cut and starting positions, from which r²SCAN relaxed it.", "The remaining notes are on the crystal's structure and ground state.", "The gap in r²SCAN is typically 20 to 30% too narrow, by our tests."], "caution": "Some of these results are doubtful; see the notes after them.", "values": {"surface_energy_J_per_m2": null, "ionisation_energy_eV": null, "electron_affinity_eV": null}, "structure": {"cell": {"a": 6.545, "b": 6.63, "c": 6.856, "alpha": 99.53, "beta": 97.07, "gamma": 100.71}, "sites": [["La", "2i", 0.2941, 0.1359, 0.6011], ["La", "2i", 0.3801, 0.701, 0.871], ["Zr", "1a", 0, 0, 0], ["Zr", "2i", 0.1546, 0.5958, 0.3372], ["O", "2i", 0.006, 0.3111, 0.1427], ["O", "2i", 0.0803, 0.8875, 0.2807], ["O", "2i", 0.1611, 0.4363, 0.5769], ["O", "2i", 0.3059, 0.0599, 0.9381], ["O", "2i", 0.3943, 0.8055, 0.5568], ["O", "2i", 0.4108, 0.5848, 0.1891]], "relaxed_in": "r²SCAN", "starting_structure": "a guess, made by putting other elements into another crystal's structure, and relaxing or resizing it with learned potentials", "slab": {"atoms": 76, "thickness_A": 12.9, "surface_cell": {"a": 6.54, "b": 13.87, "gamma": 103.5}}}, "ground_state": {"method": "r²SCAN", "program": "dft", "energy_above_hull_meV_per_atom": 41, "magnetic_order": "none"}, "notes_on_the_results": {"notes": ["More than 3.5 Å below the face, neighbouring atoms move 0.6 Å against each other as the slab relaxes, so it may no longer be a piece of this crystal. So its figures are unreliable, and none is given as a value.", "The remaining notes are on the crystal's structure and ground state.", "Learned potentials relaxed some other structures of this formula and put them higher, and DFT didn't calculate them, so one may still be lower."], "on_the_method": {"known_error": "None applies, since it gives no value."}}, "run_times": {"this_property": ["The learned potential PET-OMat, first guess at the structure, which DFT may not use (19 atoms): 16 s on 4 vCPUs (AMD EPYC).", "The learned potential PET-OMat, screening and relaxations of candidate slabs, 3 runs (at most 128 atoms): from 2.2 min (1 face) to 11 min (19 faces) on 16 vCPUs (AMD EPYC), summing to 17 min.", "r²SCAN relaxation in a fixed cell, 5 runs (cell with vacuum): from 26 s (38 atoms, 9 k-points, 6 steps) to 2.3 min (171 atoms, 3 k-points, 9 steps) on 16 vCPUs (AMD EPYC), summing to 6.4 min.", "r²SCAN single point, 7 runs: from 10 s (19 atoms, 64 k-points) to 90 s (171 atoms, 4 k-points, cell with vacuum) on 16 vCPUs (AMD EPYC), summing to 5.1 min.", "r²SCAN single point, 3 runs: from 28 s (19 atoms, 48 k-points) to 29 s (38 atoms, 4 k-points, cell with vacuum) on 4 vCPUs (AMD EPYC), summing to 86 s.", "r²SCAN single point with band energies, 2 runs (cell with vacuum): 51 s (57 atoms, 12 k-points, bands at 20 k-points) and 6.9 min (171 atoms, 4 k-points, bands at 11 k-points) on 16 vCPUs (AMD EPYC).", "r²SCAN single point with band energies, 2 runs (19 atoms, bands at 1 k-point): 13 s (3×3×3 k-mesh) and 19 s (36 k-points) on 4 vCPUs (AMD EPYC).", "HSE06 single point with band energies (19 atoms, 3×3×3 k-mesh, bands at 5 k-points): 34 s on 16 vCPUs (AMD EPYC).", "HSE06 single point (114 atoms, 2 k-points, cell with vacuum): 39 min on 32 vCPUs (AMD EPYC).", "HSE06 single point (38 atoms, 4 k-points, cell with vacuum): 9.8 min on 16 vCPUs (AMD EPYC).", "Together these used 33 vCPU-hours.", "These runs were for 3 cuts of its faces together."]}}